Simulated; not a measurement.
{"formula": "Sr6Pt(CN2)2N3", "space_group": "P2_12_12", "property": "effective masses", "method": {"name": "r²SCAN without spin–orbit coupling or phonons, as the bare bands' conductivity masses, averaged over each edge's carriers at 300 K", "program": "The DFT code and BoltzTraP2 26.3.1", "known_error": "We have no test on magnets or on bands as narrow as its electrons' and holes', whose masses depend strongly on the functional, and whose real carriers often hop as small polarons."}, "notes": ["A carrier's mass is the harmonic mean over directions.", "The distance to the next band is the least at one k-point, among the states within 0.1 eV of the edge.", "Spin–orbit coupling on its heavy atoms can change the masses markedly.", "The moments are held in their order, which a real crystal may have lost at 300 K. Another order, even of nearly the same energy, can halve or double a heavy mass.", "Values are capped at 50 mₑ. A heavier mass is only rough, and the interpolation's noise can make it far too light.", "The remaining notes are on the crystal's structure and ground state.", "r²SCAN can choose the wrong magnetic order, or give one to a crystal that really has none."], "caution": "Some of these results are doubtful; see the notes after them.", "structure": {"cell": {"a": 9.993, "b": 14.636, "c": 3.845}, "sites": [["Sr", "4c", 0.0684, 0.3893, 0.4468], ["Sr", "4c", 0.1, 0.8344, -0.0082], ["Sr", "4c", 0.2439, 0.556, 0.9468], ["Pt", "2a", 0, 0, 0.5201], ["C", "4c", 0.2254, 0.2183, 0.6763], ["N", "2b", 0, 0.5, 0.9404], ["N", "4c", 0.1304, 0.2442, 0.8541], ["N", "4c", 0.1717, 0.6931, 0.4735], ["N", "4c", 0.1818, 0.9413, 0.5246]], "relaxed_in": "r²SCAN", "starting_structure": "a guess, made by putting other elements into another crystal's structure, and relaxing or resizing it with learned potentials"}, "values": {"electron_mass_mₑ": 33, "electron_masses_by_direction_mₑ": {"along c": 16, "along b": 48, "along a": "over 50"}, "electron_density_of_states_mass_mₑ": 9.8, "effective_density_of_conduction_states_at_300_K_per_cm3": 7.7e+20, "distance_to_the_next_conduction_band_of_its_spin_eV": 0.0, "hole_mass_mₑ": 12, "hole_masses_by_direction_mₑ": {"along c": 7.3, "along b": 9.1, "along a": "over 50"}, "hole_density_of_states_mass_mₑ": 7.3, "effective_density_of_valence_states_at_300_K_per_cm3": 4.9e+20, "distance_to_the_next_valence_band_of_its_spin_eV": 0.0}, "ground_state": {"method": "r²SCAN", "program": "dft", "energy_above_hull_meV_per_atom": 0, "magnetic_order": "antiferromagnetic", "kind_of_order_is_decided_in_this_method": false}, "notes_on_the_results": {"notes": ["Electrons: 15.8 mₑ along c, 48.3 along b and 170 along a, with a harmonic mean of 33.4. Their density-of-states mass, with all bands and valleys, is 9.81 mₑ. At the edge's own wavevector, the next band of its spin lies 0.03 eV higher. Among the states within 0.1 eV of the edge, that vertical distance falls to zero.", "Holes: 7.34 mₑ along c, 9.14 along b and over 700 along a, with a harmonic mean of 12.1. Their density-of-states mass, with all bands and valleys, is 7.30 mₑ. At the edge's own wavevector, the next band of its spin lies 0.07 eV lower. Among the states within 0.1 eV of the edge, that vertical distance falls to zero.", "The gap of these bands, 0.18 eV, is well under HSE06's, 1.05, but HSE06 can overstate the gaps of such compounds, so either may be the nearer.", "The real crystal may be a metal, without these band edges.", "The magnetic cell is twice as large as the crystal's primitive cell. That folds the bands, so the next band can be the same one, brought from another wavevector.", "The remaining notes are on the crystal's structure and ground state.", "The magnetic order is undecided, since the lowest states are too close to rank with confidence.", "In its magnetic order, a distortion shifts atoms by up to 0.02 Å, which is averaged out in the structure that is given.", "The ground state's band edges weren't searched for again with spin–orbit coupling, so its gap with that may be too wide.", "In r²SCAN, a gap as narrow as this crystal's is often half the real one, or less."]}, "run_times": {"this_property": ["r²SCAN single point with band energies, 5 runs (64 atoms, 80 k-points, spin-polarised): from 4.6 min (bands at 2 k-points) to 22 min (bands at 320 k-points) on 16 vCPUs (AMD EPYC), summing to 62 min.", "BoltzTraP2, band interpolation and Boltzmann transport (64 atoms, 12 bands, 75 irreducible k-points): 3 s on 4 vCPUs (AMD EPYC).", "Together these used 16 vCPU-hours."]}}